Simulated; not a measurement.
{"material": "R-3m CuAlO₂(01-12) on P6₃/mmc BN(0001)", "family": "junctions of semiconductors and insulators", "design": {"substrate": "BN", "film": "CuAlO2", "fit": 1}, "method": "One abrupt interface between two stoichiometric slabs in vacuum, at 0 K, with the film strained to the substrate. Indices are on the axes of each space group's standard setting. Each crystal was relaxed beforehand in r²SCAN+rVV10 in VASP. The learned potential PET-MAD ranked its faces and endings, and with D3 chose the arrangement, and but for magnetic metals and some other magnets set the film's thinning and inner displacements and each slab's far face, which DFT holds as they are. r²SCAN+rVV10 in our DFT code (PAW, 480 eV, dipole correction) relaxed up to 6 Å on each side of the interface, and the same atoms of each slab alone, for up to three pairs of endings. The values are those of the pair with the highest work of separation less the cost of its two cuts, which is the potential's less what the bare slabs gain in DFT. Band edges are those of the unstrained bulk crystals in HSE06, plus any spin–orbit shift from r²SCAN in VASP, lined up by the atoms' potentials in each slab's middle, and followed to the interface along any field there.", "check_against_measurements": {"summary": "The valence offsets were compared with published measurements on 103 pairs, whatever face was measured, and the conduction offsets on 40, many of them derived from measured gaps. They were 0.91 and 0.93 eV off (root mean square). Half of the valence offsets were within 0.38 eV, but 19 missed by over 1 eV, and the worst by 3.9 eV. Sorted afterwards, those with a face that is said to be made neutral by a partly filled plane, or with a warning of a field, did no better than predicting no change, and those with a gap of over 6 eV were about 1.2 eV off. The work and the dipole are unchecked. About a fifth of the library was added after this comparison: most of its magnets, ordered alloys and semimetals, every crystal of over 24 atoms, and those with Pr, Nd or a noble gas.", "properties": {"valence offset": {"bar": "missed, with a mean error in a change of 0.92 eV, against a bar of 0.35 and 1.76 for predicting no change", "least_change_taken_as_resolved": "0.95 eV"}, "conduction offset": {"bar": "missed, with a mean error in a change of 0.70 eV, against a bar of 0.35 and 1.42 for predicting no change", "least_change_taken_as_resolved": "0.95 eV"}}}, "known_limit": "Our DFT code often warns that a k-mesh, which is shifted off Γ, lacks the crystal's symmetry. For 107 bulk crystals with that warning, the HSE06 gaps were within 0.1 eV of VASP's. Its effect on the slabs is untested.", "warnings": ["Nothing tests how far the two crystals would react in time, or whether this interface could be grown. Other faces, endings or oxygen contents can give very different values."], "substrate": {"formula": "BN", "space_group": "P6_3/mmc", "lattice_lengths_A": [2.502, 2.502, 6.471], "face": "(0001)", "cells_in_the_ending": 1, "outer_planes_before_relaxing": "BN, BN at 3.2 Å", "on_the_relaxed_bare_face": "each element's outermost atom lies at a depth of 0.0 Å for B and 0.0 Å for N", "hse06_gap_eV": 5.52, "r2scan_rvv10_gap_without_spin_orbit_coupling_eV": 4.72, "spin_orbit_coupling_included": false, "bare_ionisation_energy_eV": 6.58, "bare_electron_affinity_eV": 1.07}, "film": {"formula": "CuAlO2", "space_group": "R-3m", "lattice_lengths_A": [2.834, 2.834, 16.945], "face": "(01-12)", "cells_in_the_ending": 1, "outer_planes_before_relaxing": "O, CuAl at 0.5 Å, O at 1.0 Å, O at 2.4 Å", "on_the_relaxed_bare_face": "each element's outermost atom lies at a depth of 0.0 Å for O, 0.5 Å for Cu and 0.6 Å for Al", "note": "The lattice lengths are the unstrained crystal's, and the bare levels the strained film's.", "hse06_gap_eV": 3.5, "r2scan_rvv10_gap_without_spin_orbit_coupling_eV": 2.24, "spin_orbit_coupling_included": true, "bare_ionisation_energy_eV": 5.91, "bare_electron_affinity_eV": 2.41}, "fit": "4 cells of CuAlO₂(01-12) on 12 of BN(0001), with [2-201] along [5-4-10], in 65.1 Å² and 272 atoms; the film is strained by +1.7% and −4.1% in the plane and +0.5% along its normal", "values": {"valence_offset_eV": 1.02, "conduction_offset_eV": -1.0, "work_of_separation_J_per_m2": 0.41, "shortest_distance_across_A": 2.89, "interface_dipole_eV": 0.34, "alignment": "straddling (type I), with the lower conduction edge in CuAlO₂ and the higher valence edge in CuAlO₂"}, "standard_errors": {}, "definitions": {"valence_offset_eV": "The film's valence edge less the substrate's.", "conduction_offset_eV": "The film's conduction edge less the substrate's.", "work_of_separation_J_per_m2": "The energy to part the interface into two relaxed slabs, with the film still strained.", "shortest_distance_across_A": "The shortest distance between an atom of the substrate and one of the film.", "interface_dipole_eV": "How far joining raises the film's levels against the substrate's, from where a common vacuum level puts them."}, "search": ["the learned potential PET-MAD, with D3's dispersion, relaxed 32 placings, and has a work of separation of 0.41 J/m² for this one", "BN ends, before relaxing and in one cell of its face, in BN, BN at 3.2 Å", "CuAlO₂ ends, before relaxing and in one cell of its face, in O, CuAl at 0.5 Å, O at 1.0 Å, O at 2.4 Å"], "other_endings": [], "bonding": "shortest distance across 2.89 Å (O–B, the film's atom first); contacts within 1.17 times their covalent radii and 0.7 Å of both atoms' shortest: none", "structure": {"cell_A": [[-1.251, 6.501, 0.0], [-10.009, 0.0, 0.0], [0.0, 0.0, 50.4]], "symbols": "B N B N B N B N B N B N B N B N B N B N B N B N B N B N B N B N B N B N B N B N B N B N B N B N B N B N B N B N B N B N B N B N B N B N B N B N B N B N B N B N B N B N B N B N B N B N B N B N B N B N B N B N B N B N B N B N B N B N B N B N B N B N B N B N B N B N B N B N B N B N B N B N O Cu Al O O Cu Al O O Cu Al O O Cu Al O O Cu Al O O Cu Al O O Cu Al O O Cu Al O O Cu Al O O Cu Al O O Cu Al O O Cu Al O O Cu Al O O Cu Al O O Cu Al O O Cu Al O O Cu Al O O Cu Al O O Cu Al O O Cu Al O O Cu Al O O Cu Al O O Cu Al O O Cu Al O O Cu Al O O Cu Al O O Cu Al O O Cu Al O O Cu Al O O Cu Al O O Cu Al O O Cu Al O", "substrate_atoms": 144, "positions_from_the_learned_potential_A": [[-7.49, 1.44, 6.72], [-6.24, 0.72, 6.72], [-6.27, 0.71, 10.05], [-7.52, 1.44, 10.05], [-7.51, 1.44, 13.41], [-6.26, 0.72, 13.41], [-6.26, 0.72, 16.65], [-7.51, 1.44, 16.65], [-7.49, 1.46, 20.0], [-6.24, 0.74, 20.0], [-6.23, 0.77, 23.31], [-7.48, 1.49, 23.34], [-8.74, 3.61, 6.72], [-7.49, 2.89, 6.72], [-7.52, 2.88, 10.05], [-8.77, 3.6, 10.05], [-8.76, 3.61, 13.41], [-7.51, 2.89, 13.41], [-7.51, 2.89, 16.65], [-8.76, 3.61, 16.65], [-8.74, 3.63, 20.0], [-7.49, 2.91, 20.0], [-7.48, 2.94, 23.34], [-8.73, 3.66, 23.29], [-9.99, 5.78, 6.72], [-8.74, 5.06, 6.72], [-8.77, 5.05, 10.05], [-10.02, 5.77, 10.05], [-10.01, 5.78, 13.41], [-8.76, 5.06, 13.41], [-8.76, 5.06, 16.65], [-10.01, 5.78, 16.65], [-9.99, 5.8, 19.99], [-8.74, 5.08, 19.99], [-8.73, 5.11, 23.29], [-9.98, 5.83, 23.31], [-4.99, 1.44, 6.72], [-3.74, 0.72, 6.72], [-3.76, 0.71, 10.05], [-5.01, 1.44, 10.05], [-5.0, 1.44, 13.41], [-3.75, 0.72, 13.41], [-3.75, 0.72, 16.65], [-5.0, 1.44, 16.65], [-4.99, 1.46, 20.01], [-3.74, 0.74, 20.01], [-3.73, 0.78, 23.39], [-4.99, 1.5, 23.34], [-6.24, 3.61, 6.72], [-4.99, 2.89, 6.72], [-5.01, 2.88, 10.05], [-6.27, 3.6, 10.05], [-6.26, 3.61, 13.41], [-5.0, 2.89, 13.41], [-5.0, 2.89, 16.65], [-6.26, 3.61, 16.65], [-6.24, 3.63, 20.01], [-4.99, 2.91, 20.01], [-4.98, 2.94, 23.39], [-6.23, 3.66, 23.37], [-7.49, 5.78, 6.72], [-6.24, 5.06, 6.72], [-6.27, 5.05, 10.05], [-7.52, 5.77, 10.05], [-7.51, 5.78, 13.41], [-6.26, 5.06, 13.41], [-6.26, 5.06, 16.65], [-7.51, 5.78, 16.65], [-7.49, 5.8, 20.0], [-6.24, 5.08, 20.01], [-6.24, 5.11, 23.35], [-7.48, 5.83, 23.25], [-2.49, 1.44, 6.72], [-1.23, 0.72, 6.72], [-1.26, 0.71, 10.05], [-2.51, 1.44, 10.05], [-2.5, 1.44, 13.41], [-1.25, 0.72, 13.41], [-1.25, 0.72, 16.65], [-2.5, 1.44, 16.65], [-2.49, 1.46, 20.01], [-1.24, 0.74, 20.0], [-1.23, 0.78, 23.38], [-2.48, 1.5, 23.36], [-3.74, 3.61, 6.72], [-2.49, 2.89, 6.72], [-2.51, 2.88, 10.05], [-3.76, 3.6, 10.05], [-3.75, 3.61, 13.41], [-2.5, 2.89, 13.41], [-2.5, 2.89, 16.65], [-3.75, 3.61, 16.65], [-3.74, 3.63, 20.01], [-2.49, 2.91, 20.01], [-2.47, 2.94, 23.38], [-3.73, 3.66, 23.45], [-4.99, 5.78, 6.72], [-3.74, 5.06, 6.72], [-3.76, 5.05, 10.05], [-5.01, 5.77, 10.05], [-5.0, 5.78, 13.41], [-3.75, 5.06, 13.41], [-3.75, 5.06, 16.65], [-5.0, 5.78, 16.65], [-4.99, 5.8, 20.01], [-3.74, 5.08, 20.01], [-3.73, 5.11, 23.43], [-4.98, 5.83, 23.4], [-9.99, 1.44, 6.72], [-8.74, 0.72, 6.72], [-8.77, 0.71, 10.05], [-10.02, 1.44, 10.05], [-10.01, 1.44, 13.41], [-8.76, 0.72, 13.41], [-8.76, 0.72, 16.65], [-10.01, 1.44, 16.65], [-9.99, 1.46, 20.0], [-8.74, 0.74, 19.99], [-8.74, 0.78, 23.33], [-9.98, 1.5, 23.36], [-1.23, 3.61, 6.72], [-9.99, 2.89, 6.72], [-10.02, 2.88, 10.05], [-1.26, 3.6, 10.05], [-1.25, 3.61, 13.41], [-10.01, 2.89, 13.41], [-10.01, 2.89, 16.65], [-1.25, 3.61, 16.65], [-1.24, 3.63, 20.0], [-9.99, 2.91, 20.0], [-9.99, 2.95, 23.32], [-1.23, 3.67, 23.3], [-2.49, 5.78, 6.72], [-1.23, 5.06, 6.72], [-1.26, 5.05, 10.05], [-2.51, 5.77, 10.05], [-2.5, 5.78, 13.41], [-1.25, 5.06, 13.41], [-1.25, 5.06, 16.65], [-2.5, 5.78, 16.65], [-2.49, 5.8, 20.01], [-1.24, 5.08, 19.99], [-1.22, 5.11, 23.33], [-2.48, 5.83, 23.41], [-3.77, 3.4, 43.68], [-4.79, 4.89, 43.22], [-4.26, 1.77, 43.12], [-2.39, 1.53, 42.81], [-4.4, 1.96, 41.28], [-5.43, 3.45, 40.83], [-2.6, 1.81, 40.85], [-3.0, 0.05, 40.36], [-2.87, 2.16, 38.98], [-3.89, 3.65, 38.48], [-3.26, 0.4, 38.48], [-4.91, 5.14, 37.96], [-3.56, 0.78, 36.62], [-4.58, 2.27, 36.11], [-5.21, 5.52, 36.11], [-5.61, 3.76, 35.59], [-2.07, 1.03, 34.25], [-3.09, 2.52, 33.74], [-5.9, 4.14, 33.74], [-4.11, 4.01, 33.22], [-6.2, 4.52, 31.88], [-3.78, 1.14, 31.37], [-4.41, 4.39, 31.37], [-4.81, 2.63, 30.86], [-4.67, 4.74, 29.48], [-2.25, 1.34, 29.02], [-5.07, 2.98, 29.0], [-3.27, 2.83, 28.56], [-5.28, 3.26, 27.02], [-6.33, 4.78, 26.61], [-3.42, 3.02, 26.72], [-3.9, 1.39, 26.17], [-1.58, 5.03, 43.68], [-1.35, 0.01, 43.22], [-2.07, 3.4, 43.12], [-10.21, 3.16, 42.81], [-2.21, 3.59, 41.28], [-3.24, 5.07, 40.83], [-10.42, 3.44, 40.85], [-0.81, 1.68, 40.36], [-10.69, 3.79, 38.98], [-1.7, 5.28, 38.48], [-1.07, 2.03, 38.48], [-1.47, 0.27, 37.96], [-1.37, 2.41, 36.62], [-2.39, 3.9, 36.11], [-1.77, 0.65, 36.11], [-3.42, 5.39, 35.59], [-9.89, 2.65, 34.25], [-0.9, 4.14, 33.74], [-3.71, 5.77, 33.74], [-1.92, 5.63, 33.22], [-4.01, 6.15, 31.88], [-1.59, 2.76, 31.37], [-2.22, 6.02, 31.37], [-2.62, 4.25, 30.86], [-2.48, 6.36, 29.48], [-10.07, 2.97, 29.02], [-2.88, 4.61, 29.0], [-1.08, 4.46, 28.55], [-3.09, 4.88, 27.03], [-4.13, 6.4, 26.62], [-1.23, 4.65, 26.72], [-1.72, 3.01, 26.16], [-8.14, 0.15, 43.68], [-9.17, 1.63, 43.22], [-9.89, 5.02, 43.12], [-8.02, 4.78, 42.81], [-10.03, 5.21, 41.28], [-9.81, 0.2, 40.83], [-8.23, 5.06, 40.85], [-8.63, 3.3, 40.36], [-8.5, 5.41, 38.98], [-8.27, 0.4, 38.48], [-8.89, 3.65, 38.48], [-9.29, 1.89, 37.96], [-9.19, 4.03, 36.62], [-10.21, 5.52, 36.11], [-9.59, 2.27, 36.11], [-9.99, 0.51, 35.59], [-7.7, 4.28, 34.25], [-8.72, 5.77, 33.74], [-0.27, 0.89, 33.74], [-8.49, 0.76, 33.22], [-0.57, 1.27, 31.88], [-9.41, 4.39, 31.37], [-8.79, 1.14, 31.37], [-10.44, 5.88, 30.86], [-9.05, 1.49, 29.48], [-7.88, 4.6, 29.02], [-10.7, 6.23, 29.0], [-8.9, 6.08, 28.56], [-9.66, 0.01, 27.02], [-0.69, 1.52, 26.6], [-9.05, 6.27, 26.72], [-9.53, 4.64, 26.16], [-5.96, 1.78, 43.68], [-6.98, 3.26, 43.22], [-6.45, 0.15, 43.12], [-5.83, 6.41, 42.81], [-6.59, 0.34, 41.28], [-7.62, 1.82, 40.83], [-4.79, 0.19, 40.85], [-6.44, 4.93, 40.36], [-5.06, 0.54, 38.98], [-6.08, 2.03, 38.48], [-6.7, 5.28, 38.48], [-7.1, 3.52, 37.96], [-7.0, 5.66, 36.62], [-6.77, 0.65, 36.11], [-7.4, 3.9, 36.11], [-7.8, 2.14, 35.59], [-5.51, 5.9, 34.25], [-5.28, 0.89, 33.74], [-8.09, 2.52, 33.74], [-6.3, 2.38, 33.22], [-8.39, 2.9, 31.88], [-7.22, 6.02, 31.37], [-6.6, 2.76, 31.37], [-7.0, 1.0, 30.86], [-6.86, 3.11, 29.48], [-5.69, 6.22, 29.02], [-7.26, 1.36, 29.0], [-5.46, 1.21, 28.56], [-7.47, 1.64, 27.03], [-8.51, 3.15, 26.61], [-5.61, 1.4, 26.73], [-7.35, 6.27, 26.16]], "relaxed_positions_A": [[-7.49, 1.44, 6.72], [-6.24, 0.72, 6.72], [-6.27, 0.71, 10.05], [-7.52, 1.44, 10.05], [-7.51, 1.44, 13.41], [-6.26, 0.72, 13.41], [-6.26, 0.72, 16.65], [-7.51, 1.44, 16.65], [-7.49, 1.47, 19.99], [-6.24, 0.74, 19.99], [-6.23, 0.76, 23.28], [-7.48, 1.49, 23.31], [-8.74, 3.61, 6.72], [-7.49, 2.89, 6.72], [-7.52, 2.88, 10.05], [-8.77, 3.6, 10.05], [-8.76, 3.61, 13.41], [-7.51, 2.89, 13.41], [-7.51, 2.89, 16.65], [-8.76, 3.61, 16.65], [-8.74, 3.63, 19.98], [-7.49, 2.91, 19.99], [-7.49, 2.94, 23.3], [-8.73, 3.66, 23.24], [-9.99, 5.78, 6.72], [-8.74, 5.06, 6.72], [-8.77, 5.05, 10.05], [-10.02, 5.77, 10.05], [-10.01, 5.78, 13.41], [-8.76, 5.06, 13.41], [-8.76, 5.06, 16.65], [-10.01, 5.78, 16.65], [-10.0, 5.8, 19.99], [-8.74, 5.08, 19.98], [-8.73, 5.1, 23.24], [-9.98, 5.83, 23.27], [-4.99, 1.44, 6.72], [-3.74, 0.72, 6.72], [-3.76, 0.71, 10.05], [-5.01, 1.44, 10.05], [-5.0, 1.44, 13.41], [-3.75, 0.72, 13.41], [-3.75, 0.72, 16.65], [-5.0, 1.44, 16.65], [-4.99, 1.46, 20.0], [-3.74, 0.74, 20.0], [-3.73, 0.77, 23.36], [-4.99, 1.49, 23.32], [-6.24, 3.61, 6.72], [-4.99, 2.89, 6.72], [-5.01, 2.88, 10.05], [-6.27, 3.6, 10.05], [-6.26, 3.61, 13.41], [-5.0, 2.89, 13.41], [-5.0, 2.89, 16.65], [-6.26, 3.61, 16.65], [-6.24, 3.63, 19.99], [-4.99, 2.91, 20.0], [-4.98, 2.93, 23.36], [-6.23, 3.66, 23.34], [-7.49, 5.78, 6.72], [-6.24, 5.06, 6.72], [-6.27, 5.05, 10.05], [-7.52, 5.77, 10.05], [-7.51, 5.78, 13.41], [-6.26, 5.06, 13.41], [-6.26, 5.06, 16.65], [-7.51, 5.78, 16.65], [-7.49, 5.8, 19.99], [-6.24, 5.08, 19.99], [-6.24, 5.11, 23.32], [-7.48, 5.82, 23.22], [-2.49, 1.44, 6.72], [-1.23, 0.72, 6.72], [-1.26, 0.71, 10.05], [-2.51, 1.44, 10.05], [-2.5, 1.44, 13.41], [-1.25, 0.72, 13.41], [-1.25, 0.72, 16.65], [-2.5, 1.44, 16.65], [-2.49, 1.47, 20.0], [-1.24, 0.74, 20.0], [-1.23, 0.77, 23.35], [-2.48, 1.49, 23.34], [-3.74, 3.61, 6.72], [-2.49, 2.89, 6.72], [-2.51, 2.88, 10.05], [-3.76, 3.6, 10.05], [-3.75, 3.61, 13.41], [-2.5, 2.89, 13.41], [-2.5, 2.89, 16.65], [-3.75, 3.61, 16.65], [-3.74, 3.63, 20.0], [-2.49, 2.91, 20.0], [-2.47, 2.94, 23.36], [-3.73, 3.66, 23.44], [-4.99, 5.78, 6.72], [-3.74, 5.06, 6.72], [-3.76, 5.05, 10.05], [-5.01, 5.77, 10.05], [-5.0, 5.78, 13.41], [-3.75, 5.06, 13.41], [-3.75, 5.06, 16.65], [-5.0, 5.78, 16.65], [-4.99, 5.8, 20.0], [-3.74, 5.08, 20.01], [-3.73, 5.11, 23.41], [-4.98, 5.83, 23.38], [-9.99, 1.44, 6.72], [-8.74, 0.72, 6.72], [-8.77, 0.71, 10.05], [-10.02, 1.44, 10.05], [-10.01, 1.44, 13.41], [-8.76, 0.72, 13.41], [-8.76, 0.72, 16.65], [-10.01, 1.44, 16.65], [-10.0, 1.46, 19.99], [-8.74, 0.74, 19.99], [-8.74, 0.77, 23.29], [-9.99, 1.49, 23.32], [-1.23, 3.61, 6.72], [-9.99, 2.89, 6.72], [-10.02, 2.88, 10.05], [-1.26, 3.6, 10.05], [-1.25, 3.61, 13.41], [-10.01, 2.89, 13.41], [-10.01, 2.89, 16.65], [-1.25, 3.61, 16.65], [-1.24, 3.63, 19.99], [-9.99, 2.91, 19.99], [-9.99, 2.94, 23.28], [-1.23, 3.66, 23.26], [-2.49, 5.78, 6.72], [-1.23, 5.06, 6.72], [-1.26, 5.05, 10.05], [-2.51, 5.77, 10.05], [-2.5, 5.78, 13.41], [-1.25, 5.06, 13.41], [-1.25, 5.06, 16.65], [-2.5, 5.78, 16.65], [-2.49, 5.8, 20.0], [-1.24, 5.08, 19.99], [-1.22, 5.1, 23.3], [-2.48, 5.83, 23.39], [-3.76, 3.39, 43.67], [-4.79, 4.88, 43.21], [-4.26, 1.76, 43.11], [-2.39, 1.52, 42.8], [-4.4, 1.95, 41.27], [-5.43, 3.44, 40.82], [-2.6, 1.8, 40.84], [-3.0, 0.05, 40.35], [-2.86, 2.16, 38.97], [-3.89, 3.64, 38.47], [-3.26, 0.39, 38.47], [-4.91, 5.13, 37.95], [-3.56, 0.77, 36.61], [-4.58, 2.26, 36.1], [-5.21, 5.52, 36.1], [-5.6, 3.76, 35.58], [-2.06, 1.02, 34.24], [-3.09, 2.51, 33.73], [-5.9, 4.14, 33.73], [-4.11, 4.0, 33.21], [-6.2, 4.52, 31.87], [-3.78, 1.13, 31.36], [-4.41, 4.38, 31.36], [-4.8, 2.62, 30.85], [-4.67, 4.73, 29.48], [-2.25, 1.34, 29.01], [-5.07, 2.98, 28.99], [-3.27, 2.83, 28.55], [-5.28, 3.27, 27.02], [-6.33, 4.79, 26.62], [-3.42, 3.03, 26.71], [-3.9, 1.39, 26.18], [-1.57, 5.02, 43.67], [-1.35, 0.0, 43.21], [-2.07, 3.39, 43.11], [-10.21, 3.15, 42.8], [-2.21, 3.58, 41.27], [-3.24, 5.07, 40.82], [-10.42, 3.43, 40.84], [-0.81, 1.67, 40.35], [-10.68, 3.78, 38.97], [-1.7, 5.27, 38.47], [-1.07, 2.02, 38.47], [-1.47, 0.26, 37.95], [-1.37, 2.4, 36.61], [-2.39, 3.89, 36.1], [-1.77, 0.64, 36.1], [-3.42, 5.38, 35.58], [-9.88, 2.65, 34.24], [-0.9, 4.14, 33.73], [-3.71, 5.76, 33.73], [-1.92, 5.63, 33.21], [-4.01, 6.14, 31.87], [-1.59, 2.76, 31.36], [-2.22, 6.01, 31.36], [-2.61, 4.25, 30.85], [-2.48, 6.36, 29.48], [-10.07, 2.97, 29.01], [-2.88, 4.61, 28.99], [-1.08, 4.46, 28.56], [-3.09, 4.89, 27.03], [-4.14, 6.41, 26.64], [-1.23, 4.65, 26.72], [-1.72, 3.02, 26.17], [-8.14, 0.14, 43.67], [-9.17, 1.63, 43.21], [-9.89, 5.01, 43.11], [-8.02, 4.77, 42.8], [-10.03, 5.2, 41.27], [-9.81, 0.19, 40.82], [-8.23, 5.06, 40.84], [-8.63, 3.3, 40.35], [-8.49, 5.41, 38.97], [-8.26, 0.39, 38.47], [-8.89, 3.64, 38.47], [-9.29, 1.88, 37.95], [-9.19, 4.02, 36.61], [-10.21, 5.52, 36.1], [-9.59, 2.26, 36.1], [-9.98, 0.5, 35.58], [-7.69, 4.27, 34.24], [-8.72, 5.76, 33.73], [-0.27, 0.89, 33.73], [-8.49, 0.75, 33.21], [-0.57, 1.27, 31.87], [-9.41, 4.38, 31.36], [-8.79, 1.13, 31.36], [-10.43, 5.87, 30.85], [-9.05, 1.49, 29.48], [-7.88, 4.59, 29.02], [-10.7, 6.23, 28.99], [-8.9, 6.08, 28.55], [-9.66, 0.01, 27.02], [-0.7, 1.53, 26.62], [-9.05, 6.28, 26.72], [-9.54, 4.64, 26.17], [-5.95, 1.77, 43.67], [-6.98, 3.25, 43.21], [-6.45, 0.14, 43.11], [-5.83, 6.4, 42.8], [-6.59, 0.33, 41.27], [-7.62, 1.82, 40.82], [-4.79, 0.18, 40.84], [-6.44, 4.92, 40.35], [-5.05, 0.53, 38.97], [-6.08, 2.02, 38.47], [-6.7, 5.27, 38.47], [-7.1, 3.51, 37.95], [-7.0, 5.65, 36.61], [-6.77, 0.64, 36.1], [-7.4, 3.89, 36.1], [-7.79, 2.13, 35.58], [-5.5, 5.9, 34.24], [-5.28, 0.89, 33.73], [-8.09, 2.51, 33.73], [-6.3, 2.38, 33.21], [-8.39, 2.89, 31.87], [-7.22, 6.01, 31.36], [-6.6, 2.76, 31.36], [-6.99, 1.0, 30.85], [-6.86, 3.11, 29.48], [-5.69, 6.22, 29.02], [-7.26, 1.36, 28.99], [-5.46, 1.21, 28.56], [-7.47, 1.64, 27.03], [-8.52, 3.16, 26.63], [-5.61, 1.4, 26.72], [-7.35, 6.27, 26.17]], "largest_force_eV_per_A": 0.052}, "run_times": ["structure search with the learned potential PET-MAD and D3 (272 atoms): 1,596 s on 16 vCPUs (AMD EPYC).", "r²SCAN+rVV10 potentials and edges of a bulk crystal in our DFT code, 2 runs (4 atoms): 3 to 5 s each on 16 vCPUs (AMD EPYC).", "HSE06 band edges of a bulk crystal in our DFT code, 2 runs (4 atoms): 4 to 6 s each on 16 vCPUs (AMD EPYC).", "r²SCAN+rVV10 relaxation of a slab in our DFT code, 3 runs (128 to 272 atoms): 65 to 470 s each on 16 vCPUs (AMD EPYC, Intel Xeon).", "r²SCAN+rVV10 single point of a slab in our DFT code, 3 runs (128 to 272 atoms): 47 to 555 s each on 16 vCPUs (AMD EPYC, Intel Xeon)."]}